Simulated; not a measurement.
{"reaction": "B(CH3)3 + NH2 → B(CH2)(CH3)2 + NH3", "what": "Abstraction in the gas: NH2 takes H from C.", "about": "One reaction of two uncharged molecules in the gas. The first is a precursor for atomic layer or chemical vapour deposition, a fragment of one or the product of its earlier exchanges, and the other a co-reactant, etchant, by-product or radical that it may meet. Such reactions run where doses overlap, and are only analogues of those on a surface. The reaction was listed by rule, so the same pair may react faster in another way, and its molecules may never have been made. Each is taken as a monomer, though some, such as BH3 and many of Al's, dimerise. Formulas show which atoms are joined, and no multiple bonds.", "method": {"program": "PySCF 2.15.1, in Gaussian basis sets with density fitting. Elements beyond Kr have scalar-relativistic core potentials, and lighter ones no relativity.", "search": "The learned potential OrbMol-v2 searched each molecule's shapes, conformers and spins. It sought the path from random guesses with the bonds half made, and by drawing the free molecules together, and followed each saddle down on both sides. Isomers of one complex are taken to interconvert freely.", "structures": "The lowest few forms of each molecule and the lowest path's saddles were relaxed in ωB97X-D3(BJ), in def2-TZVP with def2-SVP on C and H. So were that path's intermediates, and the reactants' complex and the deepest one where the potential binds them by over 34 kJ/mol, in one whole spin. That functional also gave the harmonic vibrations (by finite differences), the dipoles, the Mayer bond orders and the Hirshfeld charges, whose free atoms are spherical, spin-restricted Hartree–Fock ones.", "energies": "Single points on those structures in def2-TZVPD, with no counterpoise correction. ωB97M-V is the main method, and each molecule has the spin that is lowest in it. Open shells are unrestricted, and so is a singlet saddle, pair's complex or molecule with a partly filled d shell, where ωB97X-D3(BJ) finds that lower. Those states were tested for stability only in that functional, from which the others start. The d⁰ molecules of Cr, Ru and Os were tested too, unless a doubt says otherwise, but are taken as open shells only where all four functionals prefer that by 8 kJ/mol or more, since exact exchange favours it. Other singlet molecules are restricted and untested. r²SCAN has no exact exchange, and usually puts barriers too low. Spin–orbit coupling is left out, but for the levels of free O, OH and halogen atoms, which are from separate first-order PBE0 runs in our DFT code.", "CCSD(T)": "On restricted Hartree–Fock orbitals with a frozen core, in def2-TZVPP, plus MP2's change on going to def2-QZVPP. It isn't extrapolated to a complete basis. Transition metals' outer s and p shells, and the d shells of Ga to Br and In to I, are correlated in these valence bases with no counterpoise correction, which overbinds their saddles and complexes (by up to 26 kJ/mol, or 39%, in a few tests in MP2).", "thermal_terms": "Ideal gases at 1 bar, of rigid rotors with unscaled harmonic vibrations, each in one conformer. The entropy of modes under about 100 cm⁻¹ is damped by Grimme's formula. All the methods share these terms.", "rates": "Transition-state theory from the free reactants over each saddle, with Eckart's tunnelling. That is in series with their meeting, as hard spheres 5 Å across, and with the products' parting, by detailed balance with such a meeting (or for a single product, with its falling apart at kT/h). They're forward rates, in the limit of high pressure, with any complex in a steady state. An error of 10 kJ/mol changes one eightfold at 300 °C. The shared entropies' error can be tenfold too, and isn't in the spread."}, "known_errors": ["Against measurements on small molecules, ωB97M-V missed three of our five marks. Its reaction enthalpies are off by 7 kJ/mol on average (8%) in 27 cases with no transition metal, which passed, and by 20 (24%) in 14 with one, which missed. Its 16 rates of abstraction are off threefold on average, which passed. Its 12 other rates are off twentyfold, and their changes between like cases by 106%, which missed. The worst are its only two of transition metals: Ti(NMe2)4 with NH3 is ten million times too slow, for no known reason, and Fe(CO)4 with H2, which changes spin, 20,000 times too fast. Its 20 activation energies are off by 7 kJ/mol (42%), which missed. In that order CCSD(T), which lacks that Ti case, is off by 6%, 16%, elevenfold, eightfold and 21%. Four more cases have no calculated rate. Nearly all the rates are of silanes and germanes, and none is of Mo, W, Ru, Rh or Ir, nor of an exchange between centres, a silylation, an addition to an oxo or a transfer of O.", "In 47 random cases with a rate, most of them small, a separate search from other random starts gave one over ten times higher in 1 (2%), by 300,000 times, and over ten times lower in 2.", "DFT refines only the potential's lowest saddle for a stage, unless that fails. "], "molecules": {"B(CH3)3": {"spin": "singlet", "reacting_bonds": ["C–H 1.11 Å, order 0.91"], "charges_e": ["C -0.22"], "dipole_D": 0.02, "symmetry_number": 6}, "NH2": {"spin": "doublet", "dipole_D": 1.95, "symmetry_number": 2}, "B(CH2)(CH3)2": {"spin": "doublet", "dipole_D": 0.38, "symmetry_number": 2}, "NH3": {"spin": "singlet", "reacting_bonds": ["N–H 1.01 Å, order 1.00"], "charges_e": ["N -0.33"], "dipole_D": 1.7, "symmetry_number": 3}}, "reaction_enthalpy_at_298_K_kJ_mol": {"ωB97M-V": -46.4, "PW6B95-D3(BJ)": -45.7, "PBE0-D3(BJ)": -45.2, "r²SCAN-D4": -44.0, "CCSD(T)": -46.3, "range": "2.4 kJ/mol, 5% of their mean size", "signs": "agree"}, "of_which_zero_point_kJ_mol": 7.8, "reaction_entropy_at_298_K_J_mol_K": 5.8, "ωB97M-V_reaction_free_energy_at_1_bar_kJ_mol": {"100 °C": -48.9, "200 °C": -50.1, "300 °C": -51.4, "400 °C": -52.7}, "paths": [{"whole_spin": "doublet", "tries": 300, "path": "The lowest found. A lower one may exist.", "stages": [{"saddle_between": "the reactants' complex and the products' complex, by descents on the potential, whose saddle is like this one", "imaginary_mode_cm-1": "1608i", "enthalpy_over_the_free_reactants_at_298_K_kJ_mol": {"ωB97M-V": 24.5, "PW6B95-D3(BJ)": 15.3, "PBE0-D3(BJ)": 8.5, "r²SCAN-D4": 2.4, "CCSD(T)": 26.5, "range": "24.1 kJ/mol, 156% of their mean size", "signs": "agree"}, "of_which_zero_point_kJ_mol": -0.6, "entropy_at_298_K_J_mol_K": -129.2, "parting": ["C–H 1.28 Å, order 0.60"], "forming": ["N–H 1.34 Å, order 0.45"], "charge_on_the_first_reactants_atoms_e": 0.03, "spin_on_them": 0.42, "structure_Å": "C 0.00 0.00 0.00; H 0.75 -0.77 0.21; H -1.10 -0.64 -0.02; H -0.12 0.70 0.84; B -0.12 0.55 -1.46; C -0.94 1.86 -1.74; H -1.00 2.56 -0.89; H -1.98 1.54 -1.95; H -0.61 2.41 -2.63; C 0.52 -0.26 -2.65; H 1.52 0.17 -2.83; H -0.03 -0.14 -3.60; H 0.67 -1.33 -2.45; N -2.19 -1.39 0.22; H -1.72 -2.28 0.44; H -2.44 -1.02 1.14"}], "lowest_complexes_found": [{"what": "the products' complex", "enthalpy_over_the_free_reactants_at_298_K_kJ_mol": {"ωB97M-V": -84.6, "PW6B95-D3(BJ)": -82.6, "PBE0-D3(BJ)": -92.0, "r²SCAN-D4": -87.7, "range": "9.4 kJ/mol, 11% of their mean size", "signs": "agree"}, "entropy_at_298_K_J_mol_K": -152.0, "parting": ["C–H 2.82 Å, order 0.00"], "forming": ["N–H 1.02 Å, order 0.96"], "other_bonds_between_the_two": ["B–N 1.72 Å, order 0.64"], "charge_on_the_first_reactants_atoms_e": -0.22, "spin_on_them": 0.95}]}], "rates": {"°C": [100, 200, 300, 400], "log10_rate_constant_cm3_per_molecule_and_s": {"ωB97M-V": [-15.9, -15.3, -14.9, -14.5], "PW6B95-D3(BJ)": [-14.7, -14.3, -14.0, -13.8], "PBE0-D3(BJ)": [-13.8, -13.6, -13.4, -13.3], "r²SCAN-D4": [-13.2, -13.1, -13.0, -12.8], "CCSD(T)": [-16.2, -15.5, -15.0, -14.6], "range": [3.0, 2.4, 2.0, 1.8]}, "ωB97M-V_log10_chance_per_collision": [-6.7, -6.2, -5.7, -5.4], "ωB97M-V_limited_at_300_°C_by": "a saddle", "ωB97M-V_tunnelling_factor_at_the_highest_saddle": [5.5, 2.8, 2.0, 1.7]}, "run_times": ["search over shapes, conformers and spins, with the learned potential OrbMol-v2, 4 runs (3 to 13 atoms): 9 to 24 s each on 4 vCPUs (AMD EPYC, Intel Xeon).", "ωB97X-D3(BJ) relaxations and vibrations, and single points in four functionals, in PySCF, 4 runs (3 to 13 atoms): 12 to 278 s each on 4 vCPUs (AMD EPYC, Intel Xeon).", "search for a reaction's path, with the learned potential OrbMol-v2, 2 runs (16 atoms): 266 to 806 s each on 16 vCPUs (AMD EPYC).", "ωB97X-D3(BJ) saddle search and vibrations, and single points in four functionals, in PySCF (16 atoms): 494 s on 8 vCPUs (AMD EPYC).", "ωB97X-D3(BJ) relaxation of a complex, its vibrations, and single points in four functionals, in PySCF (16 atoms): 491 s on 8 vCPUs (Intel Xeon).", "CCSD(T) in a triple-zeta basis, and MP2 in that and a quadruple-zeta one, in PySCF (16 atoms): 7,548 s on 16 vCPUs (AMD EPYC).", "CCSD(T) in a triple-zeta basis, and MP2 in that and a quadruple-zeta one, in PySCF, 2 runs (12 to 13 atoms): 343 to 561 s each on 8 vCPUs (AMD EPYC).", "CCSD(T) in a triple-zeta basis, and MP2 in that and a quadruple-zeta one, in PySCF, 2 runs (3 to 4 atoms): 8 to 11 s each on 4 vCPUs (AMD EPYC)."]}